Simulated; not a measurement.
{"formula": "ZnAl4O7", "space_group": "C2/c", "property": "dielectric response", "method": {"name": "r²SCAN perturbation theory, at 0 K", "program": "dft", "known_error": "In our tests against measurements, in r²SCAN, electronic permittivities of main-group and closed-shell compounds were typically 4% too high (65 crystals), and static ones under 20 were 4% off (85, mostly measured at room temperature)."}, "notes": ["The indices and the reflectance, at normal incidence, hold well below the gap and above the vibrations, and the polarisability is by Clausius and Mossotti's relation. A single permittivity is a mean over directions, and the single index and the reflectance follow from the mean electronic permittivity. The principal indices are listed lowest first, and the birefringence is their spread.", "Tensors have x along a and y in the plane of a and b, and a Born tensor is that of the atom at its site's listed position, with a row for each direction of the field. An element's sites are numbered in the structure's order.", "The listed frequencies are harmonic, at Γ and transverse, with each degenerate set given once. Stability away from Γ wasn't calculated.", "The remaining notes are on the crystal's structure and ground state.", "The gap in r²SCAN is typically 20 to 30% too narrow, by our tests."], "values": {"static_permittivity": 17.1, "electronic_permittivity": 2.82, "ionic_permittivity": 14.3, "refractive_index": 1.68, "principal_refractive_indices": [1.665, 1.666, 1.702], "birefringence": 0.037, "reflectance_below_the_gap": 0.064, "electronic_polarisability_Å3_per_formula_unit": 12.3, "static_permittivity_tensor": [[11.2, 0, 11.8], [0, 6.54, 0], [11.8, 0, 33.6]], "electronic_permittivity_tensor": [[2.79, 0, 0.04], [0, 2.77, 0], [0.04, 0, 2.89]], "born_charges_e": [{"site": "Zn", "mean": 2.12, "tensor": [[2.01, 0, 0], [0, 2.05, 0], [0.03, 0, 2.3]]}, {"site": "Al1", "mean": 2.76, "tensor": [[2.66, 0.08, 0.12], [-0.01, 2.62, -0.02], [0.06, -0.01, 3.0]]}, {"site": "Al2", "mean": 2.64, "tensor": [[2.62, -0.03, 0.06], [-0.07, 2.52, -0.06], [0.1, -0.13, 2.78]]}, {"site": "O1", "mean": -1.96, "tensor": [[-2.03, 0, -0.1], [0, -1.62, 0], [-0.01, 0, -2.24]]}, {"site": "O2", "mean": -1.81, "tensor": [[-1.27, 0, -0.22], [0.03, -2.3, 0.01], [-0.23, 0.1, -1.86]]}, {"site": "O3", "mean": -1.82, "tensor": [[-1.85, 0.17, 0.33], [0.21, -1.65, 0.14], [0.29, 0.18, -1.96]]}, {"site": "O4", "mean": -1.85, "tensor": [[-2.16, 0.3, -0.23], [0.26, -1.41, -0.16], [-0.23, -0.13, -2.0]]}], "infrared_active_frequencies_cm-1": [87, 128, 154, 187, 207, 226, 233, 271, 282, 293, 314, 317, 354, 365, 405, 435, 464, 483, 530, 567, 602, 631, 652, 655, 695, 726, 754, 773, 781, 811, 838, 859, 901], "permittivity_that_each_adds": [10.8, 0.49, 0.07, 0.07, 0.07, 0.28, 0.0, 0.04, 0.44, 0.05, 0.06, 0.02, 0.02, 0.06, 0.03, 0.03, 0.01, 0.03, 0.1, 0.49, 0.02, 0.13, 0.11, 0.13, 0.09, 0.23, 0.0, 0.0, 0.15, 0.01, 0.06, 0.18, 0.01], "other_optical_frequencies_cm-1": [99, 117, 145, 157, 183, 192, 213, 228, 235, 260, 261, 293, 330, 346, 357, 374, 427, 444, 473, 489, 498, 540, 565, 599, 619, 644, 680, 708, 709, 737, 780, 786, 827, 828, 859, 912], "highest_polar_longitudinal_frequency_cm-1": 975}, "structure": {"cell": {"a": 12.597, "b": 8.923, "c": 5.134, "beta": 109.3}, "sites": [["Zn", "4e", 0, 0.18, 0.25], ["Al", "8f", 0.1127, 0.4368, 0.6646], ["Al", "8f", 0.1564, 0.087, 0.8236], ["O", "4e", 0, 0.4706, 0.25], ["O", "8f", 0.108, 0.2434, 0.61], ["O", "8f", 0.1091, 0.0705, 0.1068], ["O", "8f", 0.1957, 0.4419, 0.0324]], "relaxed_in": "r²SCAN", "starting_structure": "a guess, made by putting other elements into another crystal's structure, and relaxing or resizing it with learned potentials"}, "ground_state": {"method": "r²SCAN", "program": "dft", "energy_above_hull_meV_per_atom": 88, "magnetic_order": "none"}, "notes_on_the_results": {"notes": ["Of the 14.3 that the ions add to the mean permittivity, 10.8 comes from the vibration at 87 cm⁻¹ (kinetic energy 70% O and 29% Al). The polar vibrations' mean frequency, weighted by what each adds and taken over inverse squares, is 98 cm⁻¹.", "The lowest optical vibration's kinetic energy is 70% O and 29% Al, and the highest one's 76% O and 24% Al.", "The structure's symmetry forbids piezoelectricity."]}, "run_times": {"this_property": ["r²SCAN DFPT Γ-point phonons, permittivity and Born charges with their ground state (24 atoms, 36 k-points, further k-points of its own for the field's response): 39 s on 16 vCPUs (AMD EPYC)."]}}